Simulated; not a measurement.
{"reaction": "Ru(Me-amd)2(CO)2 + Si2H6 → Ru(Me-amd)(SiH3)(CO)2 + SiH3N(C(CH3)(NCH3))(CH3)", "what": "Silylation in the gas: Me-amd on Ru changes places with SiH3 on the Si of Si2H6.", "abbreviations": {"Me-amd": "N,N'-dimethylacetamidinate, C4H9N2"}, "about": "One reaction of two uncharged molecules in the gas. The first is a precursor for atomic layer or chemical vapour deposition, a fragment of one or the product of its earlier exchanges, and the other a co-reactant, etchant, by-product or radical that it may meet. Such reactions run where doses overlap, and are only analogues of those on a surface. The reaction was listed by rule, so the same pair may react faster in another way, and its molecules may never have been made. Each is taken as a monomer, though some, such as BH3 and many of Al's, dimerise. Formulas show which atoms are joined, and no multiple bonds.", "method": {"program": "PySCF 2.15.1, in Gaussian basis sets with density fitting. Elements beyond Kr have scalar-relativistic core potentials, and lighter ones no relativity.", "search": "The learned potential OrbMol-v2 searched each molecule's shapes, conformers and spins. It sought the path from random guesses with the bonds half made, and by drawing the free molecules together, and followed each saddle down on both sides. Isomers of one complex are taken to interconvert freely.", "structures": "The lowest few forms of each molecule and the lowest path's saddles were relaxed in ωB97X-D3(BJ), in def2-TZVP with def2-SVP on C and H. So were that path's intermediates, and the reactants' complex and the deepest one where the potential binds them by over 34 kJ/mol, in one whole spin. That functional also gave the harmonic vibrations (by finite differences), the dipoles, the Mayer bond orders and the Hirshfeld charges, whose free atoms are spherical, spin-restricted Hartree–Fock ones. A structure that is marked as repeated is ωB97X-V's instead, as are its vibrations.", "energies": "Single points on those structures in def2-TZVPD, with no counterpoise correction. ωB97M-V is the main method, and each molecule has the spin that is lowest in it. Open shells are unrestricted, and so is a singlet saddle, pair's complex or molecule with a partly filled d shell, where ωB97X-D3(BJ) finds that lower. Those states were tested for stability only in that functional, from which the others start. The d⁰ molecules of Cr, Ru and Os were tested too, unless a doubt says otherwise, but are taken as open shells only where all four functionals prefer that by 8 kJ/mol or more, since exact exchange favours it. Other singlet molecules are restricted and untested. r²SCAN has no exact exchange, and usually puts barriers too low. Spin–orbit coupling is left out, but for the levels of free O, OH and halogen atoms, which are from separate first-order PBE0 runs in our DFT code.", "thermal_terms": "Ideal gases at 1 bar, of rigid rotors with unscaled harmonic vibrations, each in one conformer. The entropy of modes under about 100 cm⁻¹ is damped by Grimme's formula. All the methods share these terms.", "rates": "Transition-state theory from the free reactants over each saddle, with Eckart's tunnelling. That is in series with their meeting, as hard spheres 5 Å across, and with the products' parting, by detailed balance with such a meeting (or for a single product, with its falling apart at kT/h). They're forward rates, in the limit of high pressure, with any complex in a steady state. An error of 10 kJ/mol changes one eightfold at 300 °C. The shared entropies' error can be tenfold too, and isn't in the spread."}, "known_errors": ["Against measurements on small molecules, ωB97M-V missed three of our five marks. Its reaction enthalpies are off by 7 kJ/mol on average (8%) in 27 cases with no transition metal, which passed, and by 20 (24%) in 14 with one, which missed. Its 16 rates of abstraction are off threefold on average, which passed. Its 12 other rates are off twentyfold, and their changes between like cases by 106%, which missed. The worst are its only two of transition metals: Ti(NMe2)4 with NH3 is ten million times too slow, for no known reason, and Fe(CO)4 with H2, which changes spin, 20,000 times too fast. Its 20 activation energies are off by 7 kJ/mol (42%), which missed. In that order CCSD(T), which lacks that Ti case, is off by 6%, 16%, elevenfold, eightfold and 21%. Four more cases have no calculated rate. Nearly all the rates are of silanes and germanes, and none is of Mo, W, Ru, Rh or Ir, nor of an exchange between centres, a silylation, an addition to an oxo or a transfer of O.", "In 47 random cases with a rate, most of them small, a separate search from other random starts gave one over ten times higher in 1 (2%), by 300,000 times, and over ten times lower in 2.", "DFT refines only the potential's lowest saddle for a stage, unless that fails. "], "molecules": {"Ru(Me-amd)2(CO)2": {"spin": "singlet", "reacting_bonds": ["Ru–N 2.09 Å, order 0.52; summed over that group's 2 donor atoms, 1.02"], "charges_e": ["Ru +0.42"], "dipole_D": 4.55, "symmetry_number": 2}, "Si2H6": {"spin": "singlet", "reacting_bonds": ["Si–Si 2.33 Å, order 0.95"], "charges_e": ["Si +0.20"], "dipole_D": 0.0, "symmetry_number": 6}, "Ru(Me-amd)(SiH3)(CO)2": {"repeated": "So it was repeated in ωB97X-V, which gave any structure and vibrations here. ", "spin": "singlet", "reacting_bonds": ["Ru–Si 2.32 Å, order 1.08"], "charges_e": ["Ru +0.31"], "dipole_D": 4.24, "symmetry_number": 1}, "SiH3N(C(CH3)(NCH3))(CH3)": {"spin": "singlet", "reacting_bonds": ["Si–N 1.76 Å, order 0.94; summed over that group's 2 donor atoms, 1.14"], "charges_e": ["Si +0.32"], "dipole_D": 3.19, "symmetry_number": 1}}, "reaction_enthalpy_at_298_K_kJ_mol": {"ωB97M-V": -47.9, "PW6B95-D3(BJ)": -45.4, "PBE0-D3(BJ)": -40.8, "r²SCAN-D4": -38.6, "range": "9.3 kJ/mol, 22% of their mean size", "signs": "agree"}, "of_which_zero_point_kJ_mol": 5.3, "reaction_entropy_at_298_K_J_mol_K": 21.3, "ωB97M-V_reaction_free_energy_at_1_bar_kJ_mol": {"100 °C": -56.3, "200 °C": -59.1, "300 °C": -62.0, "400 °C": -64.9}, "paths": [{"whole_spin": "singlet", "tries": 224, "path": "The lowest found. A lower one may exist.", "stages": [{"saddle_between": "the reactants' complex and the products' complex, by descents on the potential, whose saddle is like this one", "imaginary_mode_cm-1": "140i", "enthalpy_over_the_free_reactants_at_298_K_kJ_mol": {"ωB97M-V": 97.9, "PW6B95-D3(BJ)": 90.5, "PBE0-D3(BJ)": 96.8, "r²SCAN-D4": 98.0, "range": "7.5 kJ/mol, 8% of their mean size", "signs": "agree"}, "of_which_zero_point_kJ_mol": 11.7, "entropy_at_298_K_J_mol_K": -208.2, "parting": ["Ru–N 2.07 Å, order 0.49; summed over that group's 2 donor atoms, 0.60", "Si–Si 2.36 Å, order 0.90"], "forming": ["Ru–Si 3.20 Å, order 0.14", "Si–N 2.14 Å, order 0.35"], "other_bonds_between_the_two": ["Ru–Si 3.12 Å, order 0.12"], "charge_on_the_first_reactants_atoms_e": 0.29, "structure_Å": "Ru 0.00 0.00 0.00; C -2.17 1.90 2.99; H -2.19 2.87 2.46; H -3.17 1.46 2.90; H -1.98 2.12 4.05; N -1.14 1.08 2.38; C -1.07 -0.22 2.64; C -1.76 -0.87 3.82; H -1.04 -1.02 4.63; H -2.17 -1.86 3.55; H -2.57 -0.24 4.20; N -0.31 -0.93 1.83; C 0.05 -2.31 2.11; H -0.68 -3.02 1.68; H 1.03 -2.53 1.66; H 0.13 -2.51 3.19; C -3.33 0.19 0.05; H -3.68 1.16 0.44; H -4.08 -0.18 -0.67; H -3.30 -0.52 0.89; N -2.02 0.27 -0.53; C -1.73 0.91 -1.65; C -2.74 1.53 -2.57; H -3.16 2.43 -2.09; H -2.30 1.82 -3.53; H -3.58 0.83 -2.75; N -0.41 0.96 -1.81; C 0.27 1.47 -2.98; H 0.11 0.83 -3.87; H -0.03 2.50 -3.23; H 1.35 1.49 -2.77; C 1.89 0.05 0.13; O 3.03 0.09 0.15; C 0.10 -1.57 -0.90; O 0.15 -2.56 -1.48; Si 0.72 2.11 2.19; H 2.06 2.84 1.94; H 1.32 0.81 2.59; H 0.21 2.99 3.27; Si 0.13 3.19 0.17; H -1.25 3.16 -0.40; H 1.14 3.13 -0.91; H 0.26 4.55 0.77"}], "lowest_complexes_found": [{"what": "the products' complex", "enthalpy_over_the_free_reactants_at_298_K_kJ_mol": {"ωB97M-V": -117.6, "PW6B95-D3(BJ)": -106.7, "PBE0-D3(BJ)": -98.5, "r²SCAN-D4": -99.3, "range": "19.1 kJ/mol, 18% of their mean size", "signs": "agree"}, "entropy_at_298_K_J_mol_K": -194.0, "parting": ["Ru–N 2.44 Å, order 0.19", "Si–Si 5.59 Å, order 0.00"], "forming": ["Ru–Si 2.33 Å, order 0.99", "Si–N 1.77 Å, order 0.92; summed over that group's 2 donor atoms, 1.05"], "charge_on_the_first_reactants_atoms_e": 0.1}]}], "rates": {"°C": [100, 200, 300, 400], "log10_rate_constant_cm3_per_molecule_and_s": {"ωB97M-V": [-30.9, -27.7, -25.6, -24.1], "PW6B95-D3(BJ)": [-29.9, -26.9, -24.9, -23.5], "PBE0-D3(BJ)": [-30.8, -27.6, -25.5, -24.0], "r²SCAN-D4": [-30.9, -27.7, -25.6, -24.1], "range": [1.0, 0.8, 0.7, 0.6]}, "ωB97M-V_log10_chance_per_collision": [-21.4, -18.3, -16.2, -14.7], "ωB97M-V_limited_at_300_°C_by": "a saddle", "ωB97M-V_tunnelling_factor_at_the_highest_saddle": [1.0, 1.0, 1.0, 1.0]}, "run_times": ["search over shapes, conformers and spins, with the learned potential OrbMol-v2 (35 atoms): 506 s on 16 vCPUs (AMD EPYC).", "ωB97X-D3(BJ) relaxations and vibrations, and single points in four functionals, in PySCF (35 atoms): 7,007 s on 32 vCPUs (AMD EPYC).", "search over shapes, conformers and spins, with the learned potential OrbMol-v2, 3 runs (8 to 24 atoms): 16 to 266 s each on 4 vCPUs (AMD EPYC, Intel Xeon).", "ωB97X-D3(BJ) relaxations and vibrations, and single points in four functionals, in PySCF (8 atoms): 60 s on 4 vCPUs (AMD EPYC).", "ωB97X-D3(BJ) relaxations and vibrations, and single points in four functionals, in PySCF (24 atoms): 3,046 s on 16 vCPUs (AMD EPYC).", "ωB97X-D3(BJ) relaxations and vibrations, and single points in four functionals, in PySCF (19 atoms): 588 s on 8 vCPUs (AMD EPYC).", "search for a reaction's path, with the learned potential OrbMol-v2 (43 atoms): 4,566 s on 16 vCPUs (AMD EPYC).", "ωB97X-D3(BJ) saddle search and vibrations, and single points in four functionals, in PySCF (43 atoms): 17,097 s on 32 vCPUs (AMD EPYC).", "ωB97X-D3(BJ) relaxation of a complex, its vibrations, and single points in four functionals, in PySCF (43 atoms): 17,273 s on 32 vCPUs (AMD EPYC).", "search for a reaction's path, with the learned potential OrbMol-v2 (43 atoms): 4,157 s on 32 vCPUs (AMD EPYC).", "ωB97X-V relaxations and vibrations, and single points in four functionals, in PySCF (24 atoms): 3,823 s on 32 vCPUs (AMD EPYC)."]}